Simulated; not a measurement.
{"series": "Wet etching by H₃O⁺ (hydrolysis), with 3 further water molecules: MF₂(H₂O)–OM(OH)₂(H₂O)", "what_changes": "the element M", "about": "These values are gathered from the members' own records, and the series may have further members that aren't given here. A pair of members is compared in the methods that have both. The methods disagree on it if two put it in opposite orders, each by more than any stated margin, and it's otherwise too close to tell if one is within that margin. Signs are counted likewise. A percentage is null where the mean size is within the margin. Agreement between methods doesn't show that they're right.", "quantities": [{"quantity": "the free-energy barrier at 25 °C, in kJ/mol, as the largest rise from the separate reactants, their complex or an intermediate", "methods_and_checks": ["Each cluster is a free molecule, whose name gives the bond that breaks after a dash, or as atoms 1 and 2 of its SMILES, and one step's rate isn't a film's etch rate. The functionals' values are def2-TZVPD single points by PySCF 2.15.1, in SMD water unless another continuum is named, on B3LYP-D4's structures, which a learned potential proposed, and with B3LYP-D4's vibrations. Any CCSD(T) is Psi4 1.11's DLPNO, with MP2's correction to the basis limit and ωB97M-V's solvation. The separate reactants are the cluster alone, and the etchant with its waters, each at 1 mol/L but for water, which is pure. Every method's barrier is along the path whose top is the lowest found by ωB97M-V, though it may start from a minimum beside that path, and every method's highest free energy is on that same path, which needn't be the lowest by the other methods. These calculations missed their check against measurements. ωB97M-V's barriers are 13 kJ/mol (17%) off on average for molecules in water, and order 49 of 53 clearly different pairs rightly, but its differences are about as far off as the measured ones are large. Against films' etch rates it's 27 kJ/mol (30%) off for Si, Ge and their compounds, and 44 (54%) too low for metals' oxides. It orders only 24 of 35 clear pairs of films rightly, and wrongly makes nitride faster than silica in dilute HF, and Ge slower than Si in H₂O₂.", "A metal starts with at most four neighbours here, fewer than it has in many solids, and so may react far more easily than its film. Its levels include its uptake of water, which is taken to be fast, so they aren't like for like with a nonmetal's. It can take up only the case's own few waters, which it shares with any second metal, so it may still have too few.", "Water's own path also runs in such a bath, so a barrier above water's doesn't mean that this etchant slows the step."], "members": [{"member": "AlF₂(H₂O)–OAl(OH)₂(H₂O)", "note": "Hydrolysis. The cluster's form has OH(Al) and OH(Al)(Al) in place of the named form's O(Al)(Al) and OH₂(Al), since none was found that is clearly lower by ωB97M-V.", "ωB97M-V": 42.2, "PBE0-D3(BJ)": 34.7, "r²SCAN-D4": 39.7, "LC-ωPBE-D3(BJ)": 37.8, "ωB97M-V in C-PCM": 40.6}, {"member": "GaF₂(H₂O)–OGa(OH)₂(H₂O)", "note": "Hydrolysis. The cluster's form has OH(Ga) and OH(Ga)(Ga) in place of the named form's O(Ga)(Ga) and OH₂(Ga), since none was found that is clearly lower by ωB97M-V.", "ωB97M-V": 48.2, "PBE0-D3(BJ)": 42.6, "r²SCAN-D4": 44.7, "LC-ωPBE-D3(BJ)": 46.6, "ωB97M-V in C-PCM": 57.6}, {"member": "InF₂(H₂O)–OIn(OH)₂(H₂O)", "note": "Hydrolysis. The cluster's form has OH(In) and OH(In)(In) in place of the named form's O(In)(In) and OH₂(In), since none was found that is clearly lower by ωB97M-V.", "ωB97M-V": 49.4, "PBE0-D3(BJ)": 41.8, "r²SCAN-D4": 46.6, "LC-ωPBE-D3(BJ)": 46.4, "ωB97M-V in C-PCM": 52.7}, {"member": "ScF₂(H₂O)–OSc(OH)₂(H₂O)", "note": "Hydrolysis. The cluster's form has OH(Sc) and OH(Sc)(Sc) in place of the named form's O(Sc)(Sc) and OH₂(Sc), since none was found that is clearly lower by ωB97M-V.", "ωB97M-V": 50.4, "PBE0-D3(BJ)": 41.8, "r²SCAN-D4": 42.3, "LC-ωPBE-D3(BJ)": 47.6, "ωB97M-V in C-PCM": 59.9}], "agreement": {"margin": 4.0, "all methods": {"on_each_member's_sign": {"agree": 4, "disagree": 0}, "on_each_pair's_order": {"agree": 2, "disagree": 1, "too_close_to_tell": 3}}, "PBE0-D3(BJ) against ωB97M-V": {"on_each_member's_sign": {"agree": 4, "disagree": 0}, "on_each_pair's_order": {"agree": 3, "disagree": 0, "too_close_to_tell": 3}, "mean_difference": -7.33, "mean_absolute_difference_as_percent_of_the_mean_size": 15.4, "mean_absolute_difference_in_changes_between_members_as_percent_of_their_mean_size": 35.3}, "r²SCAN-D4 against ωB97M-V": {"on_each_member's_sign": {"agree": 4, "disagree": 0}, "on_each_pair's_order": {"agree": 2, "disagree": 0, "too_close_to_tell": 4}, "mean_difference": -4.22, "mean_absolute_difference_as_percent_of_the_mean_size": 8.9, "mean_absolute_difference_in_changes_between_members_as_percent_of_their_mean_size": 67.8}, "LC-ωPBE-D3(BJ) against ωB97M-V": {"on_each_member's_sign": {"agree": 4, "disagree": 0}, "on_each_pair's_order": {"agree": 3, "disagree": 0, "too_close_to_tell": 3}, "mean_difference": -2.95, "mean_absolute_difference_as_percent_of_the_mean_size": 6.2, "mean_absolute_difference_in_changes_between_members_as_percent_of_their_mean_size": 33.3}, "ωB97M-V in C-PCM against ωB97M-V": {"on_each_member's_sign": {"agree": 4, "disagree": 0}, "on_each_pair's_order": {"agree": 3, "disagree": 0, "too_close_to_tell": 3}, "mean_difference": 5.15, "mean_absolute_difference_as_percent_of_the_mean_size": 12.5, "mean_absolute_difference_in_changes_between_members_as_percent_of_their_mean_size": 152.7}}}, {"quantity": "the path's highest free energy above the separate reactants at 25 °C, in kJ/mol", "methods_and_checks": ["Each cluster is a free molecule, whose name gives the bond that breaks after a dash, or as atoms 1 and 2 of its SMILES, and one step's rate isn't a film's etch rate. The functionals' values are def2-TZVPD single points by PySCF 2.15.1, in SMD water unless another continuum is named, on B3LYP-D4's structures, which a learned potential proposed, and with B3LYP-D4's vibrations. Any CCSD(T) is Psi4 1.11's DLPNO, with MP2's correction to the basis limit and ωB97M-V's solvation. The separate reactants are the cluster alone, and the etchant with its waters, each at 1 mol/L but for water, which is pure. Every method's barrier is along the path whose top is the lowest found by ωB97M-V, though it may start from a minimum beside that path, and every method's highest free energy is on that same path, which needn't be the lowest by the other methods. These calculations missed their check against measurements. ωB97M-V's barriers are 13 kJ/mol (17%) off on average for molecules in water, and order 49 of 53 clearly different pairs rightly, but its differences are about as far off as the measured ones are large. Against films' etch rates it's 27 kJ/mol (30%) off for Si, Ge and their compounds, and 44 (54%) too low for metals' oxides. It orders only 24 of 35 clear pairs of films rightly, and wrongly makes nitride faster than silica in dilute HF, and Ge slower than Si in H₂O₂.", "A metal starts with at most four neighbours here, fewer than it has in many solids, and so may react far more easily than its film. Its levels include its uptake of water, which is taken to be fast, so they aren't like for like with a nonmetal's. It can take up only the case's own few waters, which it shares with any second metal, so it may still have too few.", "Water's own path also runs in such a bath, so a barrier above water's doesn't mean that this etchant slows the step."], "members": [{"member": "AlF₂(H₂O)–OAl(OH)₂(H₂O)", "ωB97M-V": -8.9, "PBE0-D3(BJ)": 2.0, "r²SCAN-D4": -12.7, "LC-ωPBE-D3(BJ)": -3.9, "ωB97M-V in C-PCM": -20.4}, {"member": "GaF₂(H₂O)–OGa(OH)₂(H₂O)", "ωB97M-V": 12.8, "PBE0-D3(BJ)": 17.4, "r²SCAN-D4": 2.3, "LC-ωPBE-D3(BJ)": 21.8, "ωB97M-V in C-PCM": 17.4}, {"member": "InF₂(H₂O)–OIn(OH)₂(H₂O)", "ωB97M-V": -58.0, "PBE0-D3(BJ)": -38.4, "r²SCAN-D4": -65.4, "LC-ωPBE-D3(BJ)": -44.7, "ωB97M-V in C-PCM": -81.8}, {"member": "ScF₂(H₂O)–OSc(OH)₂(H₂O)", "ωB97M-V": -85.9, "PBE0-D3(BJ)": -63.4, "r²SCAN-D4": -80.6, "LC-ωPBE-D3(BJ)": -73.3, "ωB97M-V in C-PCM": -114.0}], "agreement": {"margin": 4.0, "all methods": {"on_each_member's_sign": {"agree": 2, "disagree": 0, "too_close_to_tell": 2}, "on_each_pair's_order": {"agree": 6, "disagree": 0}}, "PBE0-D3(BJ) against ωB97M-V": {"on_each_member's_sign": {"agree": 3, "disagree": 0, "too_close_to_tell": 1}, "on_each_pair's_order": {"agree": 6, "disagree": 0}, "mean_difference": 14.4, "mean_absolute_difference_as_percent_of_the_mean_size": 34.8, "mean_absolute_difference_in_changes_between_members_as_percent_of_their_mean_size": 18.1}, "r²SCAN-D4 against ωB97M-V": {"on_each_member's_sign": {"agree": 3, "disagree": 0, "too_close_to_tell": 1}, "on_each_pair's_order": {"agree": 6, "disagree": 0}, "mean_difference": -4.1, "mean_absolute_difference_as_percent_of_the_mean_size": 16.3, "mean_absolute_difference_in_changes_between_members_as_percent_of_their_mean_size": 14.8}, "LC-ωPBE-D3(BJ) against ωB97M-V": {"on_each_member's_sign": {"agree": 3, "disagree": 0, "too_close_to_tell": 1}, "on_each_pair's_order": {"agree": 6, "disagree": 0}, "mean_difference": 9.98, "mean_absolute_difference_as_percent_of_the_mean_size": 24.1, "mean_absolute_difference_in_changes_between_members_as_percent_of_their_mean_size": 8.3}, "ωB97M-V in C-PCM against ωB97M-V": {"on_each_member's_sign": {"agree": 4, "disagree": 0}, "on_each_pair's_order": {"agree": 6, "disagree": 0}, "mean_difference": -14.7, "mean_absolute_difference_as_percent_of_the_mean_size": 41.1, "mean_absolute_difference_in_changes_between_members_as_percent_of_their_mean_size": 32.0}}}]}